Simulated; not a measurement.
{"material": "Pm-3m LaAlO₃(110) on P-3m1 Ge₂Sb₂Te₅(0001)", "family": "junctions of semiconductors and insulators", "design": {"substrate": "Ge2Sb2Te5", "film": "LaAlO3 Pm-3m", "fit": 1}, "method": "One abrupt interface between two stoichiometric slabs in vacuum, at 0 K, with the film strained to the substrate. Indices are on the axes of each space group's standard setting. Each crystal was relaxed beforehand in r²SCAN+rVV10 in VASP. The learned potential PET-MAD ranked its faces and endings, and with D3 chose the arrangement, and but for magnetic metals and some other magnets set the film's thinning and inner displacements and each slab's far face, which DFT holds as they are. r²SCAN+rVV10 in our DFT code (PAW, 480 eV, dipole correction) relaxed up to 6 Å on each side of the interface, and the same atoms of each slab alone, for up to three pairs of endings. The values are those of the pair with the highest work of separation less the cost of its two cuts, which is the potential's less what the bare slabs gain in DFT. Band edges are those of the unstrained bulk crystals in HSE06, plus any spin–orbit shift from r²SCAN in VASP, lined up by the atoms' potentials in each slab's middle, and followed to the interface along any field there.", "check_against_measurements": {"summary": "The valence offsets were compared with published measurements on 103 pairs, whatever face was measured, and the conduction offsets on 40, many of them derived from measured gaps. They were 0.91 and 0.93 eV off (root mean square). Half of the valence offsets were within 0.38 eV, but 19 missed by over 1 eV, and the worst by 3.9 eV. Sorted afterwards, those with a face that is said to be made neutral by a partly filled plane, or with a warning of a field, did no better than predicting no change, and those with a gap of over 6 eV were about 1.2 eV off. The work and the dipole are unchecked. About a fifth of the library was added after this comparison: most of its magnets, ordered alloys and semimetals, every crystal of over 24 atoms, and those with Pr, Nd or a noble gas.", "properties": {"valence offset": {"bar": "missed, with a mean error in a change of 0.92 eV, against a bar of 0.35 and 1.76 for predicting no change", "least_change_taken_as_resolved": "0.95 eV"}, "conduction offset": {"bar": "missed, with a mean error in a change of 0.70 eV, against a bar of 0.35 and 1.42 for predicting no change", "least_change_taken_as_resolved": "0.95 eV"}}}, "warnings": ["Spin–orbit coupling may close or invert Ge₂Sb₂Te₅'s gap, which these edges don't allow for, so they may be out by a few tenths of an eV.", "Ge₂Sb₂Te₅ is a small ordered cell, which stands for a crystal whose mixed atoms are usually disordered. Its gap and band edges may differ from a random one's by a few tenths of an eV.", "Nothing tests how far the two crystals would react in time, or whether this interface could be grown. Other faces, endings or oxygen contents can give very different values."], "caution": "Some of these results are doubtful; see the notes after them.", "substrate": {"formula": "Ge2Sb2Te5", "space_group": "P-3m1", "lattice_lengths_A": [4.243, 4.243, 17.33], "face": "(0001)", "cells_in_the_ending": 1, "outer_planes_before_relaxing": "Te, Sb at 1.7 Å", "on_the_relaxed_bare_face": "each element's outermost atom lies at a depth of 0.0 Å for Te, 1.7 Å for Sb and 5.4 Å for Ge", "hse06_gap_eV": 0.33, "r2scan_rvv10_gap_without_spin_orbit_coupling_eV": 0.37, "spin_orbit_coupling_included": true, "bare_ionisation_energy_eV": 4.66, "bare_electron_affinity_eV": 4.33}, "film": {"formula": "LaAlO3", "space_group": "Pm-3m", "lattice_lengths_A": [3.775, 3.775, 3.775], "face": "(110)", "cells_in_the_ending": 1, "outer_planes_before_relaxing": "O, LaAlO at 1.3 Å, O₂ at 2.7 Å (the cut goes through a plane of O₂, and leaves it partly filled, with O)", "on_the_relaxed_bare_face": "each element's outermost atom lies at a depth of 0.0 Å for O, 1.0 Å for La and 1.1 Å for Al", "note": "The lattice lengths are the unstrained crystal's, and the bare levels the strained film's.", "hse06_gap_eV": 4.87, "r2scan_rvv10_gap_without_spin_orbit_coupling_eV": 4.0, "spin_orbit_coupling_included": true, "bare_ionisation_energy_eV": 7.57, "bare_electron_affinity_eV": 2.7}, "fit": "4 cells of LaAlO₃(110) on 5 of Ge₂Sb₂Te₅(0001), with [001] along [1-100], in 78.0 Å² and 230 atoms; the film is strained by −0.6% and −2.6% in the plane and +1.1% along its normal", "values": {"valence_offset_eV": -2.78, "conduction_offset_eV": 1.75, "work_of_separation_J_per_m2": 0.37, "shortest_distance_across_A": 3.18, "interface_dipole_eV": 0.12, "alignment": "straddling (type I), with the lower conduction edge in Ge₂Sb₂Te₅ and the higher valence edge in Ge₂Sb₂Te₅"}, "standard_errors": {}, "definitions": {"valence_offset_eV": "The film's valence edge less the substrate's.", "conduction_offset_eV": "The film's conduction edge less the substrate's.", "work_of_separation_J_per_m2": "The energy to part the interface into two relaxed slabs, with the film still strained.", "shortest_distance_across_A": "The shortest distance between an atom of the substrate and one of the film.", "interface_dipole_eV": "How far joining raises the film's levels against the substrate's, from where a common vacuum level puts them."}, "search": ["the learned potential PET-MAD, with D3's dispersion, relaxed 32 placings, and has a work of separation of 0.42 J/m² for this one", "Ge₂Sb₂Te₅ ends, before relaxing and in one cell of its face, in Te, Sb at 1.7 Å", "LaAlO₃ ends, before relaxing and in one cell of its face, in O, LaAlO at 1.3 Å, O₂ at 2.7 Å (the cut goes through a plane of O₂, and leaves it partly filled, with O)"], "other_endings": [], "bonding": "shortest distance across 3.18 Å (O–Te, the film's atom first); contacts within 1.17 times their covalent radii and 0.7 Å of both atoms' shortest: La–Te 5.1 per nm² at 3.57–3.83 Å", "structure": {"cell_A": [[0.0, 7.35, 0.0], [-10.608, -3.675, 0.0], [0.0, 0.0, 67.2]], "symbols": "Te Sb Te Ge Te Ge Te Sb Te Te Sb Te Ge Te Ge Te Sb Te Te Sb Te Ge Te Ge Te Sb Te Te Sb Te Ge Te Ge Te Sb Te Te Sb Te Ge Te Ge Te Sb Te Te Sb Te Ge Te Ge Te Sb Te Te Sb Te Ge Te Ge Te Sb Te Te Sb Te Ge Te Ge Te Sb Te Te Sb Te Ge Te Ge Te Sb Te Te Sb Te Ge Te Ge Te Sb Te O La Al O O O La Al O O O La Al O O O La Al O O O La Al O O O La Al O O O La Al O O O La Al O O O La Al O O O La Al O O O La Al O O O La Al O O O La Al O O O La Al O O O La Al O O O La Al O O O La Al O O O La Al O O O La Al O O O La Al O O O La Al O O O La Al O O O La Al O O O La Al O O O La Al O O O La Al O O O La Al O O O La Al O O", "substrate_atoms": 90, "positions_from_the_learned_potential_A": [[-6.36, 1.23, 7.45], [-8.48, 0.0, 9.16], [-8.48, 2.45, 11.17], [-6.36, 1.22, 12.83], [-8.49, -0.0, 14.55], [-8.49, 2.45, 16.27], [-6.36, 1.22, 17.93], [-8.49, -0.0, 19.96], [-8.49, 2.45, 21.66], [-6.36, 1.22, 24.77], [-8.49, -0.0, 26.48], [-8.49, 2.45, 28.5], [-6.36, 1.22, 30.16], [-8.49, -0.0, 31.88], [-8.49, 2.45, 33.6], [-6.37, 1.21, 35.24], [-8.48, 0.06, 37.26], [-8.55, 2.46, 38.99], [-2.12, 1.23, 7.45], [-4.24, 0.0, 9.16], [-4.24, 2.45, 11.17], [-2.12, 1.22, 12.83], [-4.24, -0.0, 14.55], [-4.24, 2.45, 16.27], [-2.12, 1.22, 17.93], [-4.24, -0.0, 19.96], [-4.24, 2.45, 21.66], [-2.12, 1.22, 24.77], [-4.24, -0.0, 26.48], [-4.24, 2.45, 28.5], [-2.12, 1.22, 30.16], [-4.24, -0.0, 31.88], [-4.24, 2.45, 33.6], [-2.12, 1.23, 35.21], [-4.24, 0.03, 37.24], [-4.3, 2.46, 39.06], [-4.24, 4.9, 7.45], [-6.36, 3.68, 9.16], [-6.36, -1.22, 11.17], [-4.24, 4.9, 12.83], [-6.36, 3.67, 14.55], [-6.36, -1.22, 16.27], [-4.24, 4.9, 17.93], [-6.36, 3.67, 19.96], [-6.36, -1.22, 21.66], [-4.24, 4.9, 24.77], [-6.36, 3.67, 26.48], [-6.36, -1.22, 28.5], [-4.24, 4.9, 30.16], [-6.36, 3.67, 31.88], [-6.36, -1.22, 33.6], [-4.25, 4.91, 35.29], [-6.36, 3.66, 37.32], [-6.31, -1.23, 38.91], [-8.48, -2.45, 7.45], [-10.6, -3.67, 9.16], [-10.61, -1.22, 11.17], [-8.49, -2.45, 12.83], [0.0, 0.0, 14.55], [0.0, 2.45, 16.27], [-8.49, -2.45, 17.93], [0.0, 0.0, 19.96], [0.0, 2.45, 21.66], [-8.49, -2.45, 24.77], [0.0, 0.0, 26.48], [0.0, 2.45, 28.5], [-8.49, -2.45, 30.16], [0.0, 0.0, 31.88], [0.0, 2.45, 33.6], [-8.48, -2.45, 35.25], [-10.61, 3.67, 37.25], [-10.56, -1.22, 38.95], [-10.6, 1.23, 7.45], [-2.12, 3.68, 9.16], [-2.12, 6.13, 11.17], [0.0, 4.9, 12.83], [-2.12, 3.67, 14.55], [-2.12, 6.12, 16.27], [0.0, 4.9, 17.93], [-2.12, 3.67, 19.96], [-2.12, 6.12, 21.66], [0.0, 4.9, 24.77], [-2.12, 3.67, 26.48], [-2.12, 6.12, 28.5], [0.0, 4.9, 30.16], [-2.12, 3.67, 31.88], [-2.12, 6.12, 33.6], [-0.03, 4.88, 35.3], [-2.13, 3.72, 37.31], [-2.13, 6.13, 38.93], [-1.66, 0.64, 59.75], [-0.71, 2.48, 58.75], [-3.16, 0.65, 58.68], [-3.5, 2.48, 58.9], [-4.67, 0.64, 57.46], [-2.09, 0.64, 57.22], [-3.35, 2.48, 55.98], [-0.67, 0.64, 56.01], [-0.66, 2.48, 56.01], [-1.97, 0.64, 54.61], [-4.63, 0.64, 54.69], [-5.98, 2.48, 53.31], [-3.33, 0.64, 53.31], [-3.33, 2.48, 53.31], [-4.66, 0.64, 51.96], [-2.0, 0.64, 51.96], [-3.33, 2.48, 50.61], [-5.98, 0.64, 50.61], [-5.98, 2.48, 50.61], [-2.01, 0.64, 49.26], [-4.66, 0.64, 49.26], [-5.98, 2.48, 47.91], [-3.33, 0.64, 47.91], [-3.33, 2.48, 47.91], [-4.63, 0.65, 46.53], [-1.96, 0.64, 46.61], [-3.35, 2.48, 45.24], [-5.98, 0.64, 45.21], [-5.95, 2.48, 45.21], [-2.09, 0.6, 44.01], [-4.69, 0.63, 43.75], [-6.0, 2.48, 42.44], [-3.18, 0.63, 42.57], [-3.46, 2.48, 42.44], [-1.71, 0.65, 41.47], [-6.97, 4.32, 59.75], [-6.02, -1.19, 58.75], [-8.47, 4.32, 58.68], [-8.81, -1.19, 58.9], [-9.97, -3.03, 57.46], [-7.39, 4.32, 57.22], [-8.65, -1.19, 55.98], [-5.98, 4.32, 56.01], [-5.96, -1.19, 56.01], [-7.27, 4.32, 54.61], [-9.93, -3.03, 54.69], [-0.68, 2.48, 53.31], [-8.64, 4.32, 53.31], [-8.63, -1.19, 53.31], [-9.96, -3.03, 51.96], [-7.31, 4.32, 51.96], [-8.63, -1.19, 50.61], [-0.68, 0.64, 50.61], [-0.68, 2.48, 50.61], [-7.31, 4.32, 49.26], [-9.96, -3.03, 49.26], [-0.68, 2.48, 47.91], [-8.64, 4.32, 47.91], [-8.63, -1.19, 47.91], [-9.93, -3.02, 46.53], [-7.27, 4.31, 46.62], [-8.65, -1.19, 45.24], [-0.67, 0.64, 45.21], [-0.68, 2.48, 45.2], [-7.4, 4.32, 44.02], [-9.99, -3.02, 43.75], [-0.71, 2.48, 42.44], [-8.48, 4.32, 42.58], [-8.77, -1.19, 42.37], [-7.02, 4.29, 41.48], [-1.66, 4.32, 59.75], [-0.71, 6.16, 58.75], [-3.16, 4.32, 58.68], [-3.5, -1.19, 58.9], [-4.67, 4.32, 57.46], [-2.09, 4.32, 57.22], [-3.35, 6.16, 55.98], [-0.67, 4.32, 56.01], [-0.66, 6.16, 56.01], [-1.97, 4.32, 54.61], [-4.63, 4.32, 54.69], [-5.98, -1.19, 53.31], [-3.33, 4.32, 53.31], [-3.33, 6.16, 53.31], [-4.66, 4.32, 51.96], [-2.0, 4.32, 51.96], [-3.33, 6.16, 50.61], [-5.98, 4.32, 50.61], [-5.98, -1.19, 50.61], [-2.01, 4.32, 49.26], [-4.66, 4.32, 49.26], [-5.98, -1.19, 47.91], [-3.33, 4.32, 47.91], [-3.33, 6.16, 47.91], [-4.63, 4.32, 46.53], [-1.96, 4.32, 46.62], [-3.36, 6.16, 45.26], [-5.98, 4.32, 45.21], [-5.97, -1.19, 45.22], [-2.09, 4.36, 44.02], [-4.69, 4.33, 43.75], [-6.02, -1.19, 42.46], [-3.18, 4.33, 42.58], [-3.51, -1.19, 42.33], [-1.71, 4.31, 41.48], [-6.97, 0.64, 59.75], [-6.02, 2.48, 58.75], [-8.47, 0.65, 58.68], [-8.81, 2.48, 58.9], [-9.97, 0.64, 57.46], [-7.39, 0.64, 57.22], [-8.65, 2.48, 55.98], [-5.98, 0.64, 56.01], [-5.96, 2.48, 56.01], [-7.27, 0.64, 54.61], [-9.93, 0.64, 54.69], [-0.68, 6.16, 53.31], [-8.64, 0.64, 53.31], [-8.63, 2.48, 53.31], [-9.96, 0.64, 51.96], [-7.31, 0.64, 51.96], [-8.63, 2.48, 50.61], [-0.68, 4.32, 50.61], [-0.68, 6.16, 50.61], [-7.31, 0.64, 49.26], [-9.96, 0.64, 49.26], [-0.68, 6.16, 47.91], [-8.64, 0.64, 47.91], [-8.63, 2.48, 47.91], [-9.93, 0.63, 46.53], [-7.27, 0.65, 46.61], [-8.65, 2.48, 45.25], [-0.67, 4.32, 45.21], [-0.63, 6.16, 45.22], [-7.4, 0.64, 44.01], [-9.99, 0.63, 43.75], [-0.71, 6.16, 42.47], [-8.48, 0.65, 42.57], [-8.81, 2.48, 42.39], [-7.01, 0.67, 41.48]], "relaxed_positions_A": [[-6.36, 1.23, 7.45], [-8.48, 0.0, 9.16], [-8.48, 2.45, 11.17], [-6.36, 1.22, 12.83], [-8.49, 0.0, 14.55], [-8.49, 2.45, 16.27], [-6.36, 1.22, 17.93], [-8.49, 0.0, 19.96], [-8.49, 2.45, 21.66], [-6.36, 1.22, 24.77], [-8.49, 0.0, 26.48], [-8.49, 2.45, 28.5], [-6.36, 1.22, 30.16], [-8.49, 0.0, 31.88], [-8.49, 2.45, 33.6], [-6.37, 1.23, 35.25], [-8.49, 0.05, 37.26], [-8.55, 2.47, 38.98], [-2.12, 1.23, 7.45], [-4.24, 0.0, 9.16], [-4.24, 2.45, 11.17], [-2.12, 1.22, 12.83], [-4.24, 0.0, 14.55], [-4.24, 2.45, 16.27], [-2.12, 1.22, 17.93], [-4.24, 0.0, 19.96], [-4.24, 2.45, 21.66], [-2.12, 1.22, 24.77], [-4.24, 0.0, 26.48], [-4.24, 2.45, 28.5], [-2.12, 1.22, 30.16], [-4.24, 0.0, 31.88], [-4.24, 2.45, 33.6], [-2.12, 1.24, 35.22], [-4.24, 0.01, 37.23], [-4.29, 2.47, 39.03], [-4.24, 4.9, 7.45], [-6.36, 3.68, 9.16], [-6.36, -1.22, 11.17], [-4.24, 4.9, 12.83], [-6.36, 3.67, 14.55], [-6.36, -1.22, 16.27], [-4.24, 4.9, 17.93], [-6.36, 3.67, 19.96], [-6.36, -1.22, 21.66], [-4.24, 4.9, 24.77], [-6.36, 3.67, 26.48], [-6.36, -1.22, 28.5], [-4.24, 4.9, 30.16], [-6.36, 3.67, 31.88], [-6.36, -1.22, 33.6], [-4.25, 4.9, 35.29], [-6.36, 3.68, 37.31], [-6.31, -1.21, 38.91], [-8.48, -2.45, 7.45], [-10.6, -3.67, 9.16], [-10.61, -1.22, 11.17], [-8.49, -2.45, 12.83], [0.0, 0.0, 14.55], [0.0, 2.45, 16.27], [-8.49, -2.45, 17.93], [0.0, 0.0, 19.96], [0.0, 2.45, 21.66], [-8.49, -2.45, 24.77], [0.0, 0.0, 26.48], [0.0, 2.45, 28.5], [-8.49, -2.45, 30.16], [0.0, 0.0, 31.88], [0.0, 2.45, 33.6], [-8.49, -2.44, 35.25], [-10.61, 3.67, 37.25], [-10.57, -1.2, 38.96], [-10.6, 1.23, 7.45], [-2.12, 3.68, 9.16], [-2.12, 6.13, 11.17], [0.0, 4.9, 12.83], [-2.12, 3.67, 14.55], [-2.12, 6.12, 16.27], [0.0, 4.9, 17.93], [-2.12, 3.67, 19.96], [-2.12, 6.12, 21.66], [0.0, 4.9, 24.77], [-2.12, 3.67, 26.48], [-2.12, 6.12, 28.5], [0.0, 4.9, 30.16], [-2.12, 3.67, 31.88], [-2.12, 6.12, 33.6], [-0.02, 4.89, 35.3], [-2.12, 3.73, 37.31], [-2.14, 6.15, 38.94], [-1.67, 0.64, 59.78], [-0.72, 2.48, 58.79], [-3.17, 0.65, 58.71], [-3.51, 2.48, 58.94], [-4.67, 0.64, 57.49], [-2.09, 0.64, 57.26], [-3.35, 2.48, 56.02], [-0.68, 0.64, 56.05], [-0.66, 2.48, 56.05], [-1.97, 0.64, 54.65], [-4.63, 0.64, 54.72], [-5.99, 2.48, 53.35], [-3.34, 0.64, 53.35], [-3.33, 2.48, 53.35], [-4.66, 0.64, 52.0], [-2.01, 0.64, 52.0], [-3.33, 2.48, 50.65], [-5.99, 0.64, 50.65], [-5.98, 2.48, 50.65], [-2.01, 0.64, 49.3], [-4.66, 0.64, 49.3], [-5.99, 2.48, 47.95], [-3.34, 0.64, 47.95], [-3.33, 2.48, 47.95], [-4.62, 0.65, 46.56], [-1.96, 0.64, 46.64], [-3.35, 2.48, 45.25], [-5.98, 0.64, 45.23], [-5.96, 2.48, 45.23], [-2.09, 0.6, 44.04], [-4.69, 0.63, 43.77], [-6.0, 2.48, 42.45], [-3.17, 0.63, 42.59], [-3.46, 2.48, 42.46], [-1.71, 0.64, 41.5], [-6.97, 4.32, 59.78], [-6.02, -1.19, 58.79], [-8.47, 4.32, 58.71], [-8.81, -1.19, 58.94], [-9.98, -3.03, 57.49], [-7.39, 4.32, 57.26], [-8.66, -1.19, 56.02], [-5.98, 4.32, 56.05], [-5.97, -1.19, 56.05], [-7.27, 4.32, 54.65], [-9.94, -3.03, 54.72], [-0.68, 2.48, 53.35], [-8.64, 4.32, 53.35], [-8.64, -1.19, 53.35], [-9.97, -3.03, 52.0], [-7.31, 4.32, 52.0], [-8.64, -1.19, 50.65], [-0.68, 0.64, 50.65], [-0.68, 2.48, 50.65], [-7.31, 4.32, 49.3], [-9.96, -3.03, 49.3], [-0.68, 2.48, 47.95], [-8.64, 4.32, 47.95], [-8.64, -1.19, 47.95], [-9.93, -3.02, 46.56], [-7.27, 4.31, 46.65], [-8.66, -1.19, 45.26], [-0.68, 0.64, 45.24], [-0.68, 2.48, 45.23], [-7.4, 4.32, 44.04], [-9.99, -3.02, 43.78], [-0.7, 2.48, 42.45], [-8.48, 4.32, 42.59], [-8.78, -1.19, 42.39], [-7.02, 4.3, 41.5], [-1.67, 4.32, 59.78], [-0.72, 6.16, 58.79], [-3.17, 4.32, 58.71], [-3.51, -1.19, 58.94], [-4.67, 4.32, 57.49], [-2.09, 4.32, 57.26], [-3.35, 6.16, 56.02], [-0.68, 4.32, 56.05], [-0.66, 6.16, 56.05], [-1.97, 4.32, 54.65], [-4.63, 4.32, 54.72], [-5.99, -1.19, 53.35], [-3.34, 4.32, 53.35], [-3.33, 6.16, 53.35], [-4.66, 4.32, 52.0], [-2.01, 4.32, 52.0], [-3.33, 6.16, 50.65], [-5.99, 4.32, 50.65], [-5.98, -1.19, 50.65], [-2.01, 4.32, 49.3], [-4.66, 4.32, 49.3], [-5.99, -1.19, 47.95], [-3.34, 4.32, 47.95], [-3.33, 6.16, 47.95], [-4.62, 4.32, 46.56], [-1.96, 4.32, 46.65], [-3.36, 6.16, 45.28], [-5.98, 4.32, 45.23], [-5.97, -1.19, 45.25], [-2.1, 4.36, 44.04], [-4.69, 4.34, 43.77], [-6.01, -1.19, 42.46], [-3.17, 4.33, 42.59], [-3.51, -1.19, 42.34], [-1.7, 4.32, 41.51], [-6.97, 0.64, 59.78], [-6.02, 2.48, 58.79], [-8.47, 0.65, 58.71], [-8.81, 2.48, 58.94], [-9.98, 0.64, 57.49], [-7.39, 0.64, 57.26], [-8.66, 2.48, 56.02], [-5.98, 0.64, 56.05], [-5.97, 2.48, 56.05], [-7.27, 0.64, 54.65], [-9.94, 0.64, 54.72], [-0.68, 6.16, 53.35], [-8.64, 0.64, 53.35], [-8.64, 2.48, 53.35], [-9.97, 0.64, 52.0], [-7.31, 0.64, 52.0], [-8.64, 2.48, 50.65], [-0.68, 4.32, 50.65], [-0.68, 6.16, 50.65], [-7.31, 0.64, 49.3], [-9.96, 0.64, 49.3], [-0.68, 6.16, 47.95], [-8.64, 0.64, 47.95], [-8.64, 2.48, 47.95], [-9.93, 0.63, 46.56], [-7.27, 0.65, 46.64], [-8.65, 2.48, 45.27], [-0.68, 4.32, 45.24], [-0.63, 6.16, 45.25], [-7.4, 0.64, 44.04], [-9.99, 0.63, 43.77], [-0.7, 6.16, 42.49], [-8.48, 0.64, 42.59], [-8.81, 2.48, 42.42], [-7.01, 0.67, 41.5]], "largest_force_eV_per_A": 0.048}, "notes_on_the_results": {"warnings": ["LaAlO₃'s bare levels, and so the dipole, are those of its partly filled plane, and may be far from a real surface's. So may the line-up, where the crystals hardly bond."]}, "run_times": ["structure search with the learned potential PET-MAD and D3 (230 atoms): 604 s on 16 vCPUs (AMD EPYC).", "r²SCAN+rVV10 potentials and edges of a bulk crystal in our DFT code, 2 runs (5 to 9 atoms): 4 to 9 s each on 16 vCPUs (AMD EPYC).", "HSE06 band edges of a bulk crystal in our DFT code, 2 runs (5 to 9 atoms): 5 to 17 s each on 16 vCPUs (AMD EPYC).", "r²SCAN+rVV10 relaxation of a slab in our DFT code, 3 runs (90 to 230 atoms): 49 to 582 s each on 16 vCPUs (AMD EPYC).", "r²SCAN+rVV10 single point of a slab in our DFT code, 3 runs (90 to 230 atoms): 88 to 610 s each on 16 vCPUs (AMD EPYC)."]}